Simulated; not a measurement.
{"formula": "MnRh3In2", "space_group": "P-3m1", "property": "plasma frequency and Fermi velocity", "method": {"name": "r²SCAN", "program": "The DFT code and BoltzTraP2 26.3.1", "known_error": "In our tests on 28 metals, its plasma frequencies missed the measured ones by 13% in the median and were mostly too high, most of all in the magnets Fe and FeSn, at 1.7 and 2.6 times the measured."}, "notes": ["BoltzTraP2 interpolated the bands from 231 irreducible k-points. The sums over the Fermi surface are at 300 K, without spin–orbit coupling. The plasma frequency is Drude's, unscreened. All electrons are taken to have one mean free path λ, which isn't calculated. Correlations that make electrons heavier are left out.", "These are the figures of the magnetic order that is given, and can change much with that order.", "The remaining notes are on the crystal's structure and ground state.", "r²SCAN can give a metal moments that are too large, or that the real one lacks, and can choose the wrong order."], "values": {"plasma_frequency_eV": 4.39, "rms_fermi_velocity_1e5_m_per_s": 7.33, "resistivity_times_mean_free_path_1e-16_ohm_m2": 19.8, "lowest_plasma_frequency_eV": 3.9, "highest_plasma_frequency_eV": 4.62, "resistivity_times_mean_free_path_along_best_axis_1e-16_ohm_m2": 18.4, "resistivity_times_mean_free_path_along_worst_axis_1e-16_ohm_m2": 23.1, "spin_polarisation_of_current_percent": 24}, "structure": {"cell": {"a": 4.456, "c": 5.471}, "sites": [["Mn", "1a", 0, 0, 0], ["Rh", "1b", 0, 0, 0.5], ["Rh", "2d", "1/3", "2/3", 0.1684], ["In", "2d", "1/3", "2/3", 0.6776]], "relaxed_in": "r²SCAN", "starting_structure": "a guess, made by putting other elements into another crystal's structure, and relaxing or resizing it with learned potentials"}, "ground_state": {"method": "r²SCAN", "program": "dft", "energy_above_hull_meV_per_atom": 0, "magnetic_order": "ferromagnetic"}, "notes_on_the_results": {"notes": ["The plasma frequency is 4.62 eV in the ab plane and 3.90 along c, with a root mean square of 4.39.", "The resistivity times λ is 18.4 × 10⁻¹⁶ Ω m² in the ab plane and 23.1 along c, with a harmonic mean of 19.8.", "The mean plasma frequency is 3.46 eV for the majority spin and 2.71 eV for the minority spin, which add in squares. In these sums the two spins have 0.10 and 0.12 states per eV and atom, with root-mean-square velocities of 8.68 and 6.05 × 10⁵ m/s. With one relaxation time, the current's spin polarisation is 24%, in favour of the majority spin."]}, "run_times": {"this_property": ["r²SCAN single point with band energies, 3 runs (6 atoms, 1,152 k-points, spin-polarised): from 12 s (bands at 101 k-points) to 21 s (bands at 320 k-points) on 16 vCPUs (AMD EPYC), summing to 46 s.", "BoltzTraP2, band interpolation and Boltzmann transport, 2 runs (6 atoms, 8 bands): 14 s (101 irreducible k-points) and 15 s (231 irreducible k-points) on 4 vCPUs (AMD EPYC).", "Together these used 14 vCPU-minutes."]}}